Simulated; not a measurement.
{"property": "nucleation of a metal on a surface: a small cluster, flat against heaped", "metal": "Ru", "atoms": 3, "substrate": "monolayer WS₂", "series": ["Ru clusters on monolayer WS₂, by the number of atoms", "Clusters of 3 atoms on monolayer WS₂, by the metal", "Clusters of 3 Ru atoms, by the substrate"], "slab": "It's one free-standing layer. Its cell has 48 atoms.", "method": "Plane-wave PAW DFT, with a dipole correction, a 2×2 k-mesh and 0.03 eV of Gaussian smearing, from which the energies are extrapolated to none. r²SCAN+rVV10 (cutoff 450 eV) chose the structures. PBEsol (420 eV) and rev-vdW-DF2 (420 eV) relaxed those again wherever they give a value, with no wider search. Each of these has its own lattice constant. In the DFT code each final energy had a search for lower electronic states with collinear spins, which doesn't try every magnetic order. There is no spin–orbit, zero-point or thermal term, and no vibrations were calculated. The free atom is in each method's lowest state, which needn't be the real atom's.", "search": "The learned potentials PET-MAD-S v1.6.0 and PET-OMat-S v1.0.0 (with D3) and a third one relaxed 370 random, grown and altered starts, and any that split or came within 4.3 Å of its periodic image was dropped. r²SCAN+rVV10 at 450 eV on a 1×1 k-mesh shifted off Γ began to relax 18 of their low structures, and went on with 4, of which 2 had the full settings. A potential also chose some of the relaxations' steps, but every structure here ends on DFT's own forces (at most 0.06 eV/Å, or 0.08 in the other relaxed methods).", "definitions": "A cluster is heaped if an atom sits on top of others, or stands over 1.2 Å above one and clearly further from the slab, so an upright one counts. Any other is called flat, and can be tilted, puckered or even three-dimensional. Either may be a saddle. One under which a bond of the slab has parted counts apart, as reacted. Reactions, alloying and defects weren't searched for. But for their difference, the energies are of the lower of flat and heaped, and a positive binding is a gain.", "known_errors": "This method missed our own marks against measurements. In r²SCAN+rVV10, dimers' binding on metals had a median error of 47% (0.09 eV; always guessing the measured median gives 34%), too strong in 6 of 14, with the right sign in 10 of 11 changes over 0.1 eV. Lone atoms' binding, nearly all on metals, had a median error of 26% (0.53 eV; always guessing the measured median gives 15%), too strong in 21 of 26, with the right sign in 48 of 62 changes over 0.1 eV. Whether the flat cluster of six is the lower gave the observed wetting in 50 of 59 pairs, and wrongly said 'wets' in 9 and 'does not wet' in 0, while guessing that metals alone are wetted gets 50. No nitride, silica or passivated face was among these. A search of twice the effort from another seed, on 25 random pairs of this sort, ended over 0.1 eV lower for 8 of 129 structures and as much higher for 1 (by at most 1.2 eV, or 11% of that one's binding against free atoms). It found 6 forms that the first hadn't, and missed 3. With a denser mesh (and a metal one layer thicker) or a wider sheet, the binding per atom of 12 clusters of four against free atoms moved by at most 0.09 eV (2%). Heaped less flat moved by at most 0.11 eV (10% of its mean size), but for one case whose new search missed the lowest heap, by 2.0 eV.", "doubts": ["Some of these results are doubtful; see the notes after them."], "energies_eV": {"heaped less flat, for the whole cluster (positive if flat is lower)": {"r²SCAN+rVV10": 0.07, "PBEsol": 0.78, "rev-vdW-DF2": 0.38}, "binding per atom, against lone adatoms": {"r²SCAN+rVV10": 0.81, "PBEsol": 1.12, "rev-vdW-DF2": 1.04}, "binding of the last atom, against a lone adatom": {"r²SCAN+rVV10": 1.7, "PBEsol": 2.15, "rev-vdW-DF2": 2.0}, "energy per atom over the bulk metal": {"r²SCAN+rVV10": 3.34, "PBEsol": 3.19, "rev-vdW-DF2": 3.25}, "binding per atom, against free atoms": {"r²SCAN+rVV10": 3.33, "PBEsol": 4.58, "rev-vdW-DF2": 3.91}}, "agreement_on_the_sign": {"heaped less flat, for the whole cluster (positive if flat is lower)": "all 3 methods agree", "binding per atom, against lone adatoms": "all 3 methods agree"}, "structures_in_r²SCAN+rVV10": {"surface_cell_ang": [[12.68, 0.0], [6.34, 10.98]], "flat": {"shape": "planar", "raised_atoms": 0, "distances_between_neighbours_ang": [2.77, 2.77, 2.77], "each_atom's_nearest_in_the_slab_ang": ["S 2.14, S 2.14, S 2.37", "S 2.14, S 2.14, S 2.36", "S 2.14, S 2.14, S 2.37"], "heights_over_the_clean_slab's_highest_atom_but_H_ang": [1.17, 1.17, 1.17], "largest_move_of_a_slab_atom_but_H_ang": 0.41, "bader_charge_e": 0.67, "atoms'_Hirshfeld_moments_muB": [0.0, 0.0, 0.0], "moment_of_the_cell_muB": 0.0, "highest_filled_and_lowest_empty_level_on_the_mesh_from_the_vacuum_eV": [-4.85, -4.24], "binding_within_the_cluster_lifted_off_and_frozen_eV": 4.83, "binding_of_that_frozen_cluster_to_the_slab_eV": 5.17, "distance_to_its_periodic_image_ang": 9.9, "atoms_from_its_middle_ang": ["Ru -1.39 0.80 0.00", "Ru 0.00 -1.60 0.00", "Ru 1.38 0.80 0.00"], "nearest_slab_atoms_ang": ["S 0.00 2.15 -0.91", "S 1.85 -1.07 -0.93", "S -1.84 -1.06 -0.94", "S 0.00 -3.65 -1.18", "S -3.16 1.83 -1.18", "S 3.16 1.82 -1.18", "W 0.00 -1.78 -2.72", "W -1.54 0.89 -2.72", "W 1.54 0.89 -2.72"]}, "heaped": {"shape": "planar", "raised_atoms": 1, "distances_between_neighbours_ang": [2.41, 2.41, 2.68], "each_atom's_nearest_in_the_slab_ang": ["S 2.15, S 2.32, S 2.37", "S 3.23", "S 2.15, S 2.32, S 2.37"], "heights_over_the_clean_slab's_highest_atom_but_H_ang": [1.28, 3.13, 1.28], "largest_move_of_a_slab_atom_but_H_ang": 0.15, "bader_charge_e": 0.58, "atoms'_Hirshfeld_moments_muB": [0.4, 2.7, 0.4], "moment_of_the_cell_muB": 4.0, "highest_filled_and_lowest_empty_level_on_the_mesh_from_the_vacuum_eV": [-4.45, -3.85], "binding_within_the_cluster_lifted_off_and_frozen_eV": 6.21, "binding_of_that_frozen_cluster_to_the_slab_eV": 3.71, "distance_to_its_periodic_image_ang": 10.0, "atoms_from_its_middle_ang": ["Ru -0.45 1.29 -0.62", "Ru -0.44 -0.25 1.23", "Ru 0.89 -1.04 -0.62"], "nearest_slab_atoms_ang": ["S -0.61 -0.35 -1.99", "S 2.70 -0.28 -1.85", "S 1.10 2.48 -1.85", "S 1.06 -3.05 -1.85", "S -2.11 2.44 -1.85", "W 1.08 -1.23 -3.50", "W -0.52 1.55 -3.50"]}}, "lone_adatom": {"binding_against_the_free_atom_eV": {"r²SCAN+rVV10": 2.52, "PBEsol": 3.46, "rev-vdW-DF2": 2.87}, "in_r²SCAN+rVV10": {"each_atom's_nearest_in_the_slab_ang": ["S 2.26, S 2.26, S 2.26"], "heights_over_the_clean_slab's_highest_atom_but_H_ang": [1.21], "largest_move_of_a_slab_atom_but_H_ang": 0.14, "bader_charge_e": 0.38, "atoms'_Hirshfeld_moments_muB": [1.4], "moment_of_the_cell_muB": 2.0, "highest_filled_and_lowest_empty_level_on_the_mesh_from_the_vacuum_eV": [-4.84, -4.11]}}, "free_atom's_unpaired_electrons": {"r²SCAN+rVV10": 4.0, "PBEsol": 4.0, "rev-vdW-DF2": 4.0, "HSE06+D3(BJ)": 4.0}, "bulk_metal_cohesive_energy_eV": {"r²SCAN+rVV10": 6.67, "PBEsol": 7.77, "rev-vdW-DF2": 7.16}, "clean_slab_in_r²SCAN+rVV10": {"band_edges_from_the_vacuum_on_a_3x3_mesh_through_Gamma_eV": [-5.95, -3.98]}, "other_runs": "Those of the lone adatom, the clean slab and the other references are in this pair's record of two atoms, and each smaller cluster's in its own.", "notes_on_the_results": {"doubts": ["With 2 Ru a reacted structure lies lower in r²SCAN+rVV10, so the intact ones that the energies use are only metastable.", "The program questioned the state or energy of the heaped cluster of 2 in HSE06+D3(BJ) (unconfirmed_state)."]}, "run_times": ["relaxations with a learned potential, and not DFT, 4 runs (51 atoms): 1 to 12 s each on one shared H100.", "search for a cluster's structures on the learned potential PET-MAD-S v1.6.0 (51 atoms): 149 s on 8 vCPUs (AMD EPYC).", "search for a cluster's structures on the learned potential PET-OMat-S v1.0.0 (51 atoms): 139 s on 8 vCPUs (Intel Xeon).", "r²SCAN+rVV10 points of a first look at a cluster, in the DFT code, 9 runs (51 atoms): 143 to 494 s each on 8 vCPUs (AMD EPYC, Intel Xeon).", "r²SCAN+rVV10 points of a first look at a cluster (first steps chosen on PET-MAD-S v1.6.0, corrected to them), in the DFT code, 4 runs (51 atoms): 144 to 370 s each on 8 vCPUs (AMD EPYC, Intel Xeon).", "r²SCAN+rVV10 points of a first look at a cluster (first steps chosen on PET-OMat-S v1.0.0, corrected to them), in the DFT code, 5 runs (51 atoms): 227 to 336 s each on 8 vCPUs (AMD EPYC, Intel Xeon).", "r²SCAN+rVV10 points that relax a cluster (first steps chosen on PET-OMat-S v1.0.0, corrected to them), in the DFT code, 3 runs (51 atoms): 33 to 92 s each on 8 vCPUs (AMD EPYC, Intel Xeon).", "r²SCAN+rVV10 points that relax a cluster, in the DFT code (51 atoms): 37 s on 8 vCPUs (AMD EPYC).", "r²SCAN+rVV10 points that relax a cluster, with the search for lower states (first steps chosen on PET-OMat-S v1.0.0, corrected to them), in the DFT code, 2 runs (51 atoms): 220 to 716 s each on 16 vCPUs (AMD EPYC, Intel Xeon).", "PBEsol points that relax a cluster, with the search for lower states (first steps chosen on PET-OMat-S v1.0.0, corrected to them), in the DFT code, 2 runs (51 atoms): 113 to 777 s each on 16 vCPUs (AMD EPYC, Intel Xeon).", "rev-vdW-DF2 points that relax a cluster, with the search for lower states (first steps chosen on PET-OMat-S v1.0.0, corrected to them), in the DFT code, 2 runs (51 atoms): 164 to 934 s each on 16 vCPUs (Intel Xeon).", "r²SCAN+rVV10 single points of a cluster lifted off its slab, with the search for lower states, in the DFT code, 2 runs (3 atoms): 190 to 676 s each on 8 vCPUs (AMD EPYC, Intel Xeon)."]}